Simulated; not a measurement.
{"material": "P4/mmm TiAlN₂(001) [rock salt (100)] on P2₁/c As₂S₃(010)", "family": "metals on semiconductors and insulators", "design": {"substrate": "As2S3", "film": "TiAlN2", "fit": 1}, "method": "One abrupt interface between two stoichiometric slabs in vacuum, at 0 K, with the film strained to the substrate. Indices are on the axes of each space group's standard setting. Each crystal was relaxed beforehand in r²SCAN+rVV10 in VASP. The learned potential PET-MAD ranked its faces and endings, and with D3 chose the arrangement, and but for magnetic metals and some other magnets set the film's thinning and inner displacements and each slab's far face, which DFT holds as they are. r²SCAN+rVV10 in our DFT code (PAW, 480 eV, dipole correction) relaxed up to 6 Å on each side of the interface, and the same atoms of each slab alone, for up to three pairs of endings. The values are those of the pair with the highest work of separation less the cost of its two cuts, which is the potential's less what the bare slabs gain in DFT. Band edges are those of the unstrained bulk crystals in HSE06, plus any spin–orbit shift from r²SCAN in VASP, lined up by the atoms' potentials in each slab's middle, and followed to the interface along any field there.", "check_against_measurements": {"summary": "The barriers were compared with published measurements on 249 pairs, whatever face was measured and with a pair's two barriers related by its measured gap, and were 0.45 eV off for electrons and 0.53 for holes (root mean square), with the largest misses on wide gaps. Their differences between two substrates under one metal beat predicting none, though for electrons only narrowly without the gaps of over 5 eV, but those between two metals on one substrate didn't: they were 0.44 eV off against 0.38, though 70% of those measured at 0.2 eV or more had the right sign. The works were compared with those of 62 pairs, mostly from liquid drops on ceramics or glass and then raised by 28% (the median by which the solid metals' calculated surface energies exceed their liquids' measured surface tensions), and were 0.76 J/m² too high on average, most of all on nitrides, SiC and diamond, and their differences were worse than predicting none (1.04 against 0.54 J/m²). The dipole is unchecked. Where two metals' barriers were calculated to differ by 0.65 eV or more, the measured difference was typically a third of that, so a ranking of metals is the calculation's, and may not hold in real contacts. The 25 electron barriers that were calculated at 0.6 eV or less, with 1.5 eV or more for holes, were 0.5 eV too low on average. About a fifth of the library was added after this comparison: most of its magnets, ordered alloys and semimetals, every crystal of over 24 atoms, and those with Pr, Nd or a noble gas. Eleven electron barriers with those metals, seven of them Cr's, were then 0.77 eV off, or 0.43 without Cr on BN, which was 2.2 eV too low. Three more were stopped unfinished.", "properties": {"electron barrier": {"bar": "missed, with an error in a change of substrate of 0.63 eV, against a bar of 0.40 and 1.31 for predicting no change", "least_change_taken_as_resolved": "0.65 eV"}, "hole barrier": {"bar": "missed, with an error in a change of substrate of 0.80 eV, against a bar of 0.40 and 1.71 for predicting no change", "least_change_taken_as_resolved": "0.8 eV"}}, "failed": {"a barrier's change between two metals on one substrate": "an error of 0.44 eV, against a bar of 0.40 and 0.38 for predicting no change", "work of separation": "an error in a change of 1.04 J/m², against a bar of 0.45 and 0.54 for predicting no change"}}, "known_limit": "Against measurements of liquid metals on crystals with a gap, this method's works of separation did worse than predicting no change. They are those of ideal, clean faces, and can be many times the measured ones, above all on diamond, SiC and nitrides.", "warnings": ["Under this face, TiAlN₂'s ordered cell has planes with unlike shares of Al and Ti, where a random alloy's are alike. So its bare levels and the values belong to this ordering and ending, and needn't be the alloy's.", "TiAlN₂ is a small ordered cell, which stands for a crystal whose mixed atoms are usually disordered.", "Nothing tests how far the two crystals would react in time, or whether this interface could be grown. Other faces, endings or oxygen contents can give very different values."], "caution": "Some of these results are doubtful; see the notes after them.", "substrate": {"formula": "As2S3", "space_group": "P2_1/c", "lattice_lengths_A": [4.258, 9.609, 12.206], "face": "(010)", "cells_in_the_ending": 1, "outer_planes_before_relaxing": "S₂, As₂S at 0.9 Å, As₂S at 2.0 Å, S₂ at 2.7 Å", "on_the_relaxed_bare_face": "each element's outermost atom lies at a depth of 0.0 Å for S and 0.7 Å for As", "hse06_gap_eV": 2.7, "r2scan_rvv10_gap_without_spin_orbit_coupling_eV": 2.06, "spin_orbit_coupling_included": true, "bare_ionisation_energy_eV": 6.29, "bare_electron_affinity_eV": 3.59}, "film": {"formula": "TiAlN2", "space_group": "P4/mmm", "lattice_lengths_A": [2.923, 2.923, 4.207], "face": "(001)", "cells_in_the_ending": 1, "outer_planes_before_relaxing": "TiN, AlN at 2.1 Å", "on_the_relaxed_bare_face": "each element's outermost atom lies at a depth of 0.0 Å for N, 0.1 Å for Ti and 2.1 Å for Al", "note": "The lattice lengths are the unstrained crystal's, and the bare levels the strained film's.", "bare_work_function_eV": 1.6}, "fit": "12 cells of TiAlN₂(001) on 2 of As₂S₃(010), with [100] along [100], in 97.7 Å² and 224 atoms; the film is strained by −1.8% and −3.0% in the plane and +2.3% along its normal", "values": {"electron_barrier_eV": 1.36, "hole_barrier_eV": 1.34, "work_of_separation_J_per_m2": 1.56, "shortest_distance_across_A": 2.29, "interface_dipole_eV": -3.35}, "standard_errors": {}, "definitions": {"electron_barrier_eV": "The substrate's conduction edge less the Fermi level.", "hole_barrier_eV": "The Fermi level less the substrate's valence edge.", "work_of_separation_J_per_m2": "The energy to part the interface into two relaxed slabs, with the film still strained.", "shortest_distance_across_A": "The shortest distance between an atom of the substrate and one of the film.", "interface_dipole_eV": "How far joining raises the film's levels against the substrate's, from where a common vacuum level puts them."}, "search": ["the learned potential PET-MAD, with D3's dispersion, relaxed 32 placings of 2 pairs of endings, and has a work of separation of 1.44 J/m² for this one", "As₂S₃ ends, before relaxing and in one cell of its face, in S₂, As₂S at 0.9 Å, As₂S at 2.0 Å, S₂ at 2.7 Å", "TiAlN₂ ends, before relaxing and in one cell of its face, in TiN, AlN at 2.1 Å", "TiAlN₂'s indices are on its ordered cell's axes, and its (001) is the (100) face of its parent rock salt"], "other_endings": ["in the same DFT with TiAlN₂ ending in AlN, TiN at 2.1 Å, which ranks 0.69 J/m² behind: electron barrier 1.11 eV, hole barrier 1.59 eV, dipole −2.28 eV and work of separation 0.86 J/m², with a bare work function of 2.43 eV for TiAlN₂ and Al–S nearest across (its joined cell's furthest atom, of S, moved 1.82 Å; less sure, for a rearranged joined cell and the start of a reaction or of mixing)"], "bonding": "shortest distance across 2.29 Å (Ti–S, the film's atom first); contacts within 1.17 times their covalent radii and 0.7 Å of both atoms' shortest: Ti–S 9.2 per nm² at 2.29–2.82 Å, Ti–As 2.0 per nm² at 2.77–3.12 Å", "structure": {"cell_A": [[8.516, 0.0, 0.0], [-0.088, 11.472, 0.0], [0.0, 0.0, 44.8]], "symbols": "S S As As S S As As S S S S As As S S As As S S S S As As S S As As S S S S As As S S As As S S S S As As S S As As S S S S As As S S As As S S S S As As S S As As S S S S As As S S As As S S Al N Ti N Al N Ti N Al N Ti N Al N Ti N Al N Ti N Al N Ti N Al N Ti N Al N Ti N Al N Ti N Al N Ti N Al N Ti N Al N Ti N Al N Ti N Al N Ti N Al N Ti N Al N Ti N Al N Ti N Al N Ti N Al N Ti N Al N Ti N Al N Ti N Al N Ti N Al N Ti N Al N Ti N Al N Ti N Al N Ti N Al N Ti N Al N Ti N Al N Ti N Al N Ti N Al N Ti N Al N Ti N Al N Ti N Al N Ti N Al N Ti N Al N Ti N", "substrate_atoms": 80, "positions_from_the_learned_potential_A": [[0.11, 9.72, 6.98], [0.16, 4.65, 7.08], [1.6, 11.31, 7.66], [1.66, 3.08, 7.76], [2.47, 7.18, 7.98], [0.38, 1.44, 8.71], [3.75, 8.82, 8.96], [3.77, 5.61, 9.02], [2.23, 10.38, 9.61], [2.28, 4.01, 9.74], [2.02, 7.48, 11.79], [2.08, 1.14, 11.97], [0.55, 5.89, 12.52], [0.57, 2.69, 12.65], [3.93, 10.07, 12.79], [1.84, 4.33, 13.63], [2.65, 8.43, 13.77], [2.72, 0.15, 13.89], [4.16, 6.88, 14.44], [4.2, 1.75, 14.62], [-0.03, 9.72, 16.6], [0.0, 4.6, 16.78], [1.45, 11.32, 17.33], [1.51, 3.04, 17.45], [2.33, 7.14, 17.59], [0.24, 1.4, 18.43], [3.6, 8.78, 18.57], [3.62, 5.58, 18.7], [2.09, 10.33, 19.25], [2.14, 3.99, 19.43], [3.03, 5.8, 21.98], [3.06, 1.43, 22.28], [2.09, 4.8, 23.77], [1.44, 2.42, 23.51], [4.27, 9.98, 22.95], [3.84, 3.71, 24.67], [3.37, 8.52, 24.44], [3.89, 0.34, 24.08], [5.12, 7.01, 24.7], [6.19, 0.81, 24.5], [4.37, 9.72, 6.98], [4.42, 4.65, 7.08], [5.86, 11.31, 7.66], [5.92, 3.08, 7.76], [6.73, 7.18, 7.98], [4.64, 1.44, 8.71], [8.01, 8.82, 8.96], [8.03, 5.61, 9.02], [6.49, 10.38, 9.61], [6.54, 4.01, 9.74], [6.28, 7.48, 11.79], [6.34, 1.14, 11.97], [4.81, 5.89, 12.52], [4.83, 2.69, 12.65], [8.18, 10.07, 12.79], [6.1, 4.33, 13.63], [6.91, 8.43, 13.77], [6.98, 0.15, 13.89], [8.42, 6.88, 14.44], [8.46, 1.75, 14.62], [4.23, 9.72, 16.6], [4.26, 4.6, 16.78], [5.7, 11.32, 17.33], [5.77, 3.04, 17.45], [6.59, 7.14, 17.59], [4.5, 1.4, 18.43], [7.86, 8.78, 18.57], [7.88, 5.58, 18.7], [6.35, 10.33, 19.25], [6.4, 3.99, 19.43], [5.72, 7.5, 21.25], [8.34, 2.26, 21.95], [5.21, 5.84, 22.54], [6.54, 2.76, 23.18], [0.72, 8.8, 21.74], [7.39, 4.07, 24.77], [7.7, 7.77, 22.99], [7.88, 10.23, 22.84], [0.65, 7.49, 24.89], [0.74, 10.79, 24.62], [1.93, 7.97, 37.73], [3.36, 6.54, 37.82], [3.36, 6.54, 35.61], [1.93, 7.97, 35.61], [1.93, 7.97, 33.49], [3.36, 6.54, 33.49], [3.36, 6.53, 31.36], [1.94, 7.97, 31.41], [1.91, 8.0, 29.23], [3.35, 6.53, 29.27], [3.39, 6.53, 27.15], [1.94, 7.99, 27.3], [1.96, 5.11, 37.73], [3.38, 3.67, 37.82], [3.39, 3.67, 35.61], [1.96, 5.1, 35.61], [1.96, 5.1, 33.49], [3.39, 3.67, 33.49], [3.38, 3.66, 31.35], [1.95, 5.1, 31.4], [1.95, 5.1, 29.19], [3.37, 3.66, 29.26], [3.39, 3.67, 27.0], [1.95, 5.11, 27.17], [1.98, 2.24, 37.73], [3.4, 0.8, 37.82], [3.41, 0.8, 35.61], [1.98, 2.23, 35.61], [1.98, 2.24, 33.49], [3.41, 0.8, 33.49], [3.4, 0.81, 31.35], [1.98, 2.23, 31.39], [1.97, 2.23, 29.17], [3.4, 0.8, 29.23], [3.4, 0.8, 27.13], [1.96, 2.22, 27.14], [1.91, 10.84, 37.73], [3.34, 9.41, 37.82], [3.34, 9.4, 35.61], [1.91, 10.84, 35.61], [1.91, 10.84, 33.49], [3.34, 9.4, 33.49], [3.34, 9.41, 31.37], [1.91, 10.84, 31.41], [1.88, 10.81, 29.18], [3.34, 9.42, 29.3], [3.35, 9.39, 27.08], [1.91, 10.8, 27.21], [4.77, 7.97, 37.73], [6.2, 6.54, 37.82], [6.2, 6.54, 35.61], [4.77, 7.97, 35.61], [4.77, 7.97, 33.49], [6.2, 6.54, 33.49], [6.21, 6.53, 31.36], [4.77, 7.97, 31.39], [4.77, 7.97, 29.28], [6.21, 6.54, 29.29], [6.18, 6.55, 27.04], [4.78, 7.98, 27.34], [4.79, 5.11, 37.73], [6.22, 3.67, 37.82], [6.23, 3.67, 35.61], [4.79, 5.1, 35.61], [4.79, 5.1, 33.49], [6.22, 3.67, 33.49], [6.23, 3.66, 31.36], [4.79, 5.1, 31.39], [4.81, 5.09, 29.22], [6.23, 3.66, 29.26], [6.24, 3.68, 27.0], [4.81, 5.1, 27.28], [4.82, 2.24, 37.73], [6.24, 0.8, 37.82], [6.25, 0.8, 35.61], [4.82, 2.23, 35.61], [4.82, 2.24, 33.49], [6.25, 0.8, 33.49], [6.25, 0.81, 31.35], [4.82, 2.23, 31.39], [4.83, 2.25, 29.19], [6.25, 0.79, 29.26], [6.24, 0.81, 27.02], [4.82, 2.24, 27.21], [4.75, 10.84, 37.73], [6.18, 9.41, 37.82], [6.18, 9.4, 35.61], [4.75, 10.84, 35.61], [4.75, 10.84, 33.49], [6.18, 9.4, 33.49], [6.18, 9.41, 31.37], [4.75, 10.85, 31.39], [4.74, 10.85, 29.22], [6.18, 9.43, 29.29], [6.17, 9.4, 27.23], [4.75, 10.83, 27.18], [7.61, 7.97, 37.73], [0.52, 6.54, 37.82], [0.53, 6.54, 35.61], [7.61, 7.97, 35.61], [7.61, 7.97, 33.49], [0.53, 6.54, 33.49], [0.53, 6.54, 31.36], [7.61, 7.97, 31.41], [7.64, 7.98, 29.22], [0.53, 6.54, 29.29], [0.52, 6.57, 27.02], [7.59, 8.01, 27.28], [7.63, 5.11, 37.73], [0.54, 3.67, 37.82], [0.55, 3.67, 35.61], [7.63, 5.1, 35.61], [7.63, 5.1, 33.49], [0.55, 3.67, 33.49], [0.55, 3.66, 31.35], [7.63, 5.1, 31.39], [7.63, 5.12, 29.22], [0.55, 3.66, 29.23], [0.52, 3.66, 27.07], [7.63, 5.15, 27.27], [7.65, 2.24, 37.73], [0.57, 0.8, 37.82], [0.57, 0.8, 35.61], [7.66, 2.23, 35.61], [7.66, 2.24, 33.49], [0.57, 0.8, 33.49], [0.57, 0.8, 31.36], [7.66, 2.23, 31.39], [7.65, 2.22, 29.18], [0.58, 0.79, 29.24], [0.56, 0.75, 26.96], [7.66, 2.2, 27.22], [7.59, 10.84, 37.73], [0.5, 9.41, 37.82], [0.5, 9.4, 35.61], [7.59, 10.84, 35.61], [7.59, 10.84, 33.49], [0.5, 9.4, 33.49], [0.5, 9.41, 31.37], [7.59, 10.85, 31.41], [7.62, 10.83, 29.19], [0.5, 9.41, 29.34], [0.51, 9.36, 26.63], [7.59, 10.8, 27.21]], "relaxed_positions_A": [[0.11, 9.72, 6.98], [0.16, 4.65, 7.08], [1.6, 11.31, 7.66], [1.66, 3.08, 7.76], [2.47, 7.18, 7.98], [0.38, 1.44, 8.71], [3.75, 8.82, 8.96], [3.77, 5.61, 9.02], [2.23, 10.38, 9.61], [2.28, 4.01, 9.74], [2.02, 7.48, 11.79], [2.08, 1.14, 11.97], [0.55, 5.89, 12.52], [0.57, 2.69, 12.65], [3.93, 10.07, 12.79], [1.84, 4.33, 13.63], [2.65, 8.43, 13.77], [2.72, 0.15, 13.89], [4.16, 6.88, 14.44], [4.2, 1.75, 14.62], [-0.03, 9.72, 16.6], [0.0, 4.6, 16.78], [1.45, 11.32, 17.33], [1.51, 3.04, 17.45], [2.33, 7.14, 17.59], [0.24, 1.4, 18.43], [3.6, 8.78, 18.57], [3.62, 5.58, 18.7], [2.09, 10.33, 19.25], [2.14, 3.99, 19.43], [3.1, 5.83, 21.95], [3.17, 1.5, 22.29], [2.16, 4.82, 23.76], [1.5, 2.44, 23.49], [4.14, 9.94, 22.94], [3.91, 3.76, 24.68], [3.4, 8.42, 24.44], [3.86, 0.33, 24.08], [5.35, 7.08, 24.67], [6.18, 0.78, 24.5], [4.37, 9.72, 6.98], [4.42, 4.65, 7.08], [5.86, 11.31, 7.66], [5.92, 3.08, 7.76], [6.73, 7.18, 7.98], [4.64, 1.44, 8.71], [8.01, 8.82, 8.96], [8.03, 5.61, 9.02], [6.49, 10.38, 9.61], [6.54, 4.01, 9.74], [6.28, 7.48, 11.79], [6.34, 1.14, 11.97], [4.81, 5.89, 12.52], [4.83, 2.69, 12.65], [8.18, 10.07, 12.79], [6.1, 4.33, 13.63], [6.91, 8.43, 13.77], [6.98, 0.15, 13.89], [8.42, 6.88, 14.44], [8.46, 1.75, 14.62], [4.23, 9.72, 16.6], [4.26, 4.6, 16.78], [5.7, 11.32, 17.33], [5.77, 3.04, 17.45], [6.59, 7.14, 17.59], [4.5, 1.4, 18.43], [7.86, 8.78, 18.57], [7.88, 5.58, 18.7], [6.35, 10.33, 19.25], [6.4, 3.99, 19.43], [5.78, 7.48, 21.17], [8.38, 2.23, 21.93], [5.26, 5.8, 22.47], [6.57, 2.71, 23.19], [0.74, 8.82, 21.69], [7.43, 4.05, 24.76], [7.66, 7.76, 22.86], [7.88, 10.24, 22.77], [0.61, 7.53, 24.89], [0.7, 10.81, 24.61], [1.93, 7.97, 37.8], [3.36, 6.53, 37.88], [3.37, 6.53, 35.68], [1.94, 7.96, 35.68], [1.94, 7.96, 33.56], [3.37, 6.53, 33.56], [3.36, 6.52, 31.39], [1.94, 7.97, 31.45], [1.9, 8.01, 29.25], [3.36, 6.52, 29.3], [3.38, 6.53, 27.23], [1.94, 7.99, 27.33], [1.96, 5.1, 37.8], [3.38, 3.66, 37.88], [3.39, 3.66, 35.68], [1.96, 5.1, 35.68], [1.96, 5.1, 33.56], [3.39, 3.66, 33.56], [3.39, 3.66, 31.38], [1.96, 5.09, 31.45], [1.94, 5.09, 29.21], [3.38, 3.65, 29.27], [3.4, 3.67, 27.01], [1.95, 5.11, 27.16], [1.98, 2.23, 37.8], [3.41, 0.8, 37.88], [3.41, 0.79, 35.68], [1.98, 2.23, 35.68], [1.98, 2.23, 33.56], [3.41, 0.8, 33.56], [3.41, 0.8, 31.38], [1.98, 2.23, 31.44], [1.96, 2.22, 29.17], [3.4, 0.8, 29.25], [3.4, 0.79, 27.14], [1.95, 2.21, 27.14], [1.91, 10.84, 37.8], [3.34, 9.4, 37.88], [3.34, 9.4, 35.68], [1.91, 10.83, 35.68], [1.91, 10.83, 33.56], [3.34, 9.4, 33.56], [3.34, 9.41, 31.41], [1.91, 10.84, 31.47], [1.87, 10.8, 29.18], [3.34, 9.42, 29.33], [3.35, 9.37, 27.04], [1.9, 10.79, 27.2], [4.77, 7.97, 37.8], [6.2, 6.53, 37.88], [6.2, 6.53, 35.68], [4.77, 7.96, 35.68], [4.77, 7.96, 33.56], [6.2, 6.53, 33.56], [6.21, 6.53, 31.41], [4.77, 7.97, 31.44], [4.78, 7.96, 29.3], [6.21, 6.54, 29.33], [6.17, 6.55, 26.92], [4.78, 7.97, 27.36], [4.8, 5.1, 37.8], [6.22, 3.66, 37.88], [6.23, 3.66, 35.68], [4.8, 5.1, 35.68], [4.8, 5.1, 33.56], [6.23, 3.66, 33.56], [6.23, 3.66, 31.4], [4.8, 5.09, 31.44], [4.83, 5.08, 29.24], [6.24, 3.65, 29.27], [6.23, 3.69, 26.93], [4.82, 5.11, 27.28], [4.82, 2.23, 37.8], [6.24, 0.8, 37.88], [6.25, 0.79, 35.68], [4.82, 2.23, 35.68], [4.82, 2.23, 33.56], [6.25, 0.8, 33.56], [6.25, 0.8, 31.39], [4.82, 2.23, 31.43], [4.83, 2.25, 29.2], [6.24, 0.79, 29.27], [6.24, 0.81, 27.02], [4.82, 2.23, 27.18], [4.75, 10.84, 37.8], [6.18, 9.4, 37.88], [6.18, 9.4, 35.68], [4.75, 10.83, 35.68], [4.75, 10.83, 33.56], [6.18, 9.4, 33.56], [6.19, 9.41, 31.4], [4.75, 10.84, 31.44], [4.74, 10.84, 29.24], [6.18, 9.42, 29.31], [6.18, 9.39, 27.26], [4.75, 10.81, 27.2], [7.61, 7.97, 37.8], [0.52, 6.53, 37.88], [0.53, 6.53, 35.68], [7.61, 7.96, 35.68], [7.61, 7.96, 33.56], [0.53, 6.53, 33.56], [0.53, 6.53, 31.41], [7.61, 7.97, 31.46], [7.65, 7.96, 29.23], [0.54, 6.52, 29.32], [0.53, 6.58, 26.97], [7.6, 7.99, 27.3], [7.63, 5.1, 37.8], [0.55, 3.66, 37.88], [0.55, 3.66, 35.68], [7.63, 5.1, 35.68], [7.63, 5.1, 33.56], [0.55, 3.66, 33.56], [0.55, 3.66, 31.38], [7.64, 5.09, 31.45], [7.62, 5.12, 29.21], [0.55, 3.66, 29.25], [0.51, 3.65, 27.06], [7.63, 5.15, 27.27], [7.66, 2.23, 37.8], [0.57, 0.8, 37.88], [0.57, 0.79, 35.68], [7.66, 2.23, 35.68], [7.66, 2.23, 33.56], [0.57, 0.8, 33.56], [0.57, 0.79, 31.4], [7.66, 2.23, 31.44], [7.66, 2.21, 29.18], [0.58, 0.79, 29.27], [0.56, 0.7, 26.85], [7.67, 2.19, 27.21], [7.59, 10.84, 37.8], [0.5, 9.4, 37.88], [0.51, 9.4, 35.68], [7.59, 10.83, 35.68], [7.59, 10.83, 33.56], [0.51, 9.4, 33.56], [0.51, 9.41, 31.42], [7.59, 10.84, 31.46], [7.64, 10.83, 29.2], [0.49, 9.41, 29.37], [0.52, 9.34, 26.59], [7.6, 10.79, 27.22]], "largest_force_eV_per_A": 0.071}, "notes_on_the_results": {"warnings": ["The joined cell has rearranged, moving an atom of S in As₂S₃ by 2.6 Å, and another search could end elsewhere.", "The crystals have begun to react or mix, and the values include that. These atoms have lost at least half of their shortest bonds to their own crystal, and are bonded to the other: 4 S of As₂S₃ (from As to Ti)."]}, "run_times": ["structure search with the learned potential PET-MAD and D3 (224 atoms): 592 s on 16 vCPUs (AMD EPYC).", "r²SCAN+rVV10 potentials and edges of a bulk crystal in our DFT code (20 atoms): 8 s on 16 vCPUs (AMD EPYC).", "HSE06 band edges of a bulk crystal in our DFT code (20 atoms): 20 s on 16 vCPUs (AMD EPYC).", "r²SCAN+rVV10 relaxation of a slab in our DFT code, 5 runs (80 to 224 atoms): 138 to 2,086 s each on 16 vCPUs (Intel Xeon).", "r²SCAN+rVV10 single point of a slab in our DFT code, 2 runs (224 atoms): 521 to 525 s each on 60 vCPUs (Intel Xeon).", "r²SCAN+rVV10 single point of a slab in our DFT code, 3 runs (80 to 144 atoms): 120 to 224 s each on 16 vCPUs (Intel Xeon)."]}